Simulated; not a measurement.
{"formula": "FrSn2Cl5", "space_group": "I4/mcm", "property": "orbital make-up of the electronic states", "method": {"name": "r²SCAN+rVV10, with Löwdin's projections of the states", "program": "our DFT code", "known_error": "In our tests on 61 crystals, our DFT code and VASP agreed within 0.05 eV on a centre and 1 point on a share nine times in ten, but another choice of orbitals often changes a share by 10 to 60% of itself, and typically moves a centre by 0.1 eV, or by 0.3 for an early metal's d and 0.7 for a metal's p."}, "notes": ["Our DFT code projects the states on free atoms' orbitals, made orthogonal by Löwdin's method, and our own script averages over energy, so counts and shares are approximate.", "A shell's centre is the mean energy of the middle 80% of its filled states, over all its element's atoms, and its marks are the means around their 10% and 90% points. Its count includes its share of the bonds, so a formally empty shell has one too.", "Energies are from the valence-band top, and states are counted down to −17 eV. A shell may have gaps between its marks, so its centre is a mean and needn't be a level. Weight in a distant band can pull a mark far out, and the centre too.", "The shares of the highest filled and the lowest empty state are means over any states that are degenerate with them. Those within 0.3 eV can differ, since a flatter band nearby can outweigh that state.", "The rest of the states lies in shells that aren't named, such as most elements' outer s, or in no orbital, as between the atoms. Most metals' empty p shells aren't projected on, so their neighbours' counts and shares take in part of that weight.", "These states are calculated without spin–orbit coupling, which would split Sn 5p.", "The remaining notes are on the crystal's structure and ground state.", "Rough estimates, from structures that learned potentials relaxed, put some other structures of this formula higher, and DFT didn't calculate them.", "Nearly all the compounds of Fr from which the hull is built are copies of like elements' compounds, so a missing competing phase is likelier than usual.", "The gap of a halide in r²SCAN+rVV10 is typically 25 to 35% too narrow, by our tests."], "structure": {"cell": {"a": 8.096, "c": 15.142}, "sites": [["Fr", "4a", 0, 0, 0.25], ["Sn", "8h", 0.1808, 0.6808, 0], ["Cl", "4c", 0, 0, 0], ["Cl", "16l", 0.1626, 0.6626, 0.3773]], "relaxed_in": "r²SCAN+rVV10", "starting_structure": "a guess, made by putting other elements into another crystal's structure, with its cell estimated from like compounds, by learned potentials and a fit to DFT's volumes"}, "values": {"filled_shells": {"Sn 5s": {"electrons_per_atom": 1.9, "centre_eV": -4.2, "lower_mark_eV": -7.2, "upper_mark_eV": -0.2}, "Sn 5p": {"electrons_per_atom": 1.4, "centre_eV": null, "lower_mark_eV": null, "upper_mark_eV": -1.0}, "Cl 3p": {"electrons_per_atom": 5.5, "centre_eV": -2.1, "lower_mark_eV": -4.1, "upper_mark_eV": -0.9}}, "shares_within_0.3_eV_of_the_valence_band_top_percent": {"Cl 3p": 60, "Sn 5s": 31, "Sn 5p": 8, "the rest": 1}, "shares_within_0.3_eV_of_the_conduction_band_bottom_percent": {"Sn 5p": 84, "Cl 3p": 8, "the rest": 8}, "shares_of_the_highest_filled_state_percent": {"Cl 3p": 61, "Sn 5s": 31, "Sn 5p": 7, "the rest": 1}, "shares_of_the_lowest_empty_state_percent": {"Sn 5p": 96, "the rest": 4}}, "ground_state": {"method": "r²SCAN+rVV10", "program": "our DFT code", "energy_above_hull_meV_per_atom": 0, "magnetic_order": "none"}, "notes_on_the_results": {"notes": ["Part of Sn 5p lies far down, among the s bands, which pull its lower mark down to −14.5 eV, and can pull its centre too, which comes out at −4.46 eV, so neither is given as a value."]}, "run_times": {"this_property": ["Our DFT code, r²SCAN+rVV10 single point with density of states (16 atoms, 4×4×4 k-mesh, 8×8×8 k-mesh for the density of states): 67 s on 16 vCPUs (Intel Xeon)."]}}